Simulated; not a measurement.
{"formula": "La2MnN3", "space_group": "Immm", "property": "orbital make-up of the electronic states", "method": {"name": "r²SCAN, with Löwdin's projections of the states", "program": "our DFT code", "known_error": "In our tests on 61 crystals, our DFT code and VASP agreed within 0.05 eV on a centre and 1 point on a share nine times in ten, but another choice of orbitals often changes a share by 10 to 60% of itself, and typically moves a centre by 0.1 eV, or by 0.3 for an early metal's d and 0.7 for a metal's p."}, "notes": ["Our DFT code projects the states on free atoms' orbitals, made orthogonal by Löwdin's method, and our own script averages over energy, so counts and shares are approximate.", "A shell's centre is the mean energy of the middle 80% of its filled states, over all its element's atoms, and its marks are the means around their 10% and 90% points. Its count includes its share of the bonds, so a formally empty shell has one too.", "What a shell has below the lowest energy that is counted, as in the 2s bands of N, O and F, is left out, so its count can be short.", "Energies are from the valence-band top, and states are counted down to −12 eV. A shell may have gaps between its marks, so its centre is a mean and needn't be a level. Weight in a distant band can pull a mark far out, and the centre too.", "The shares of the highest filled and the lowest empty state are means over any states that are degenerate with them. Those within 0.3 eV can differ, since a flatter band nearby can outweigh that state.", "The rest of the states lies in shells that aren't named, such as most elements' outer s, or in no orbital, as between the atoms. Most metals' empty p shells aren't projected on, so their neighbours' counts and shares take in part of that weight.", "The d shell of La is wide enough to take in part of the neighbours' states, so its weight in the filled states can be too high.", "The f shell of La is empty in the free atom, so its count is mixed in from other states, and its weight in the filled states depends much on the projection.", "r²SCAN puts the empty f levels of La too low, so their share of the lowest empty states can be too high.", "The remaining notes are on the crystal's structure and ground state.", "r²SCAN can choose the wrong magnetic order, or give one to a crystal that really has none."], "caution": "The crystal's structure or ground state is in some doubt; see the notes after the results.", "values": {"filled_shells": {"La 5d": {"electrons_per_atom": 1.5, "centre_eV": -2.16, "lower_mark_eV": -4.1, "upper_mark_eV": -0.7}, "La 4f": {"electrons_per_atom": 0.2, "centre_eV": -1.43, "lower_mark_eV": -3.7, "upper_mark_eV": -0.3}, "Mn 3d": {"electrons_per_atom": 5.1, "centre_eV": -3.12, "lower_mark_eV": -4.4, "upper_mark_eV": -1.0}, "N 2p": {"electrons_per_atom": 4.0, "centre_eV": -2.06, "lower_mark_eV": -4.1, "upper_mark_eV": -0.5}}, "shares_within_0.3_eV_of_the_valence_band_top_percent": {"N 2p": 72, "Mn 3d": 11, "La 5d": 7, "La 4f": 5, "the rest": 4}, "shares_within_0.3_eV_of_the_conduction_band_bottom_percent": {"Mn 3d": 39, "La 5d": 25, "N 2p": 17, "La 4f": 6, "the rest": 13}, "shares_of_the_highest_filled_state_percent": {"N 2p": 84, "Mn 3d": 5, "La 4f": 4, "La 5d": 3, "the rest": 4}, "shares_of_the_lowest_empty_state_percent": {"Mn 3d": 33, "La 5d": 33, "N 2p": 15, "La 4f": 5, "the rest": 14}}, "structure": {"cell": {"a": 3.624, "b": 3.911, "c": 12.909}, "sites": [["La", "4i", 0, 0, 0.3507], ["Mn", "2a", 0, 0, 0], ["N", "2d", 0.5, 0, 0.5], ["N", "4i", 0, 0, 0.1571]], "relaxed_in": "r²SCAN", "starting_structure": "a guess, made by putting other elements into another crystal's structure, and relaxing or resizing it with learned potentials"}, "ground_state": {"method": "r²SCAN", "program": "our DFT code", "energy_above_hull_meV_per_atom": 0, "magnetic_order": "antiferromagnetic"}, "notes_on_the_results": {"notes": ["The remaining notes are on the crystal's structure and ground state.", "Learned potentials relaxed some other structures of this formula and put them higher, and DFT didn't calculate them, so one may still be lower.", "Calculated moments can open a gap as narrow as this crystal's in one that is really a metal, as r²SCAN's do in TaSe₂, though a real gap may also be wider."]}, "run_times": {"this_property": ["Our DFT code, r²SCAN single point with density of states (12 atoms, 6×6×6 k-mesh, 11×11×11 k-mesh for the density of states, spin-polarised): 35 s on 16 vCPUs (AMD EPYC)."]}}